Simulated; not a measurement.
{"series": "On amorphous GaF₃, one Ga atom takes 2 of a neutral base", "what_changes": "the ligand", "about": "These values are gathered from the members' own records, and the series may have further members that aren't given here. A pair of members is compared in the methods that have both. The methods disagree on it if two put it in opposite orders, each by more than any stated margin, and it's otherwise too close to tell if one is within that margin. Signs are counted likewise. A percentage is null where the mean size is within the margin. Agreement between methods doesn't show that they're right.", "quantities": [{"quantity": "the energy to take up the last ligand, in eV", "methods_and_checks": ["A model of a step in thermal atomic layer etching. Materials and reagents are varied systematically, so this pair needn't be a known or workable etch. Each value is the energy of its equation's right side less the left, so a large positive one is a very unfavourable step. What isn't in square brackets is a gas. Each gas is the one written molecule, though some would condense or form dimers, as those of Al and Ga do strongly. Plane-wave PAW DFT, with no zero-point terms. Learned potentials proposed the structures, r²SCAN+rVV10 converged them, and any other method is a single point on those. RPBE has no dispersion term, so can put a state that dispersion binds, as it does a large adsorbed molecule, far too high. This sort of step hasn't been checked against measurements on surfaces. With two or more ligands on the atom, one search alone can miss a far lower form. "], "members": [{"member": "NH₃", "note": "[Ga with 1 NH₃] + NH₃ → [Ga with 2 NH₃]. Its own record lists a doubt.", "r²SCAN+rVV10": -1.91, "HSE06-D3(BJ)": -1.63, "rev-vdW-DF2": -1.68, "RPBE": -0.9, "ωB97M-V": -1.82}, {"member": "PMe₃", "note": "[Ga with 1 PMe₃] + PMe₃ → [Ga with 2 PMe₃]. PMe₃ is trimethylphosphine. Its own record lists a doubt.", "r²SCAN+rVV10": -1.87, "HSE06-D3(BJ)": -1.71, "rev-vdW-DF2": -1.63, "RPBE": -0.23, "ωB97M-V": -1.76}], "agreement": {"margin": 0.03, "all methods but RPBE": {"on_each_member's_sign": {"agree": 2, "disagree": 0}, "on_each_pair's_order": {"agree": 0, "disagree": 1}}, "all methods": {"on_each_member's_sign": {"agree": 2, "disagree": 0}, "on_each_pair's_order": {"agree": 0, "disagree": 1}}, "HSE06-D3(BJ) against r²SCAN+rVV10": {"on_each_member's_sign": {"agree": 2, "disagree": 0}, "on_each_pair's_order": {"agree": 0, "disagree": 1}, "mean_difference": 0.22, "mean_absolute_difference_as_percent_of_the_mean_size": 11.6, "mean_absolute_difference_in_changes_between_members_as_percent_of_their_mean_size": 300.0}, "rev-vdW-DF2 against r²SCAN+rVV10": {"on_each_member's_sign": {"agree": 2, "disagree": 0}, "on_each_pair's_order": {"agree": 1, "disagree": 0}, "mean_difference": 0.235, "mean_absolute_difference_as_percent_of_the_mean_size": 12.4, "mean_absolute_difference_in_changes_between_members_as_percent_of_their_mean_size": 25.0}, "ωB97M-V against r²SCAN+rVV10": {"on_each_member's_sign": {"agree": 2, "disagree": 0}, "on_each_pair's_order": {"agree": 1, "disagree": 0}, "mean_difference": 0.1, "mean_absolute_difference_as_percent_of_the_mean_size": 5.3, "mean_absolute_difference_in_changes_between_members_as_percent_of_their_mean_size": 50.0}, "RPBE against r²SCAN+rVV10": {"on_each_member's_sign": {"agree": 2, "disagree": 0}, "on_each_pair's_order": {"agree": 1, "disagree": 0}, "mean_difference": 1.32, "mean_absolute_difference_as_percent_of_the_mean_size": 70.1, "mean_absolute_difference_in_changes_between_members_as_percent_of_their_mean_size": 1575.0}}}, {"quantity": "the energy for the atom to leave with its ligands, in eV", "methods_and_checks": ["A model of a step in thermal atomic layer etching. Materials and reagents are varied systematically, so this pair needn't be a known or workable etch. Each value is the energy of its equation's right side less the left, so a large positive one is a very unfavourable step. What isn't in square brackets is a gas. Each gas is the one written molecule, though some would condense or form dimers, as those of Al and Ga do strongly. Plane-wave PAW DFT, with no zero-point terms. Learned potentials proposed the structures, r²SCAN+rVV10 converged them, and any other method is a single point on those. RPBE has no dispersion term, so can put a state that dispersion binds, as it does a large adsorbed molecule, far too high. This sort of step hasn't been checked against measurements on surfaces. With two or more ligands on the atom, one search alone can miss a far lower form. "], "members": [{"member": "NH₃", "note": "[Ga with 2 NH₃] → [vacancy] + GaF₃(NH₃)₂. In r²SCAN+rVV10 the vacancy can heal by 0.1 eV. Its own record lists a doubt.", "r²SCAN+rVV10": 3.96, "HSE06-D3(BJ)": 3.39, "rev-vdW-DF2": 3.2, "RPBE": 1.4, "ωB97M-V": 3.78}, {"member": "PMe₃", "note": "[Ga with 2 PMe₃] → [vacancy] + GaF₃(PMe₃)₂. In r²SCAN+rVV10 the vacancy can heal by 0.1 eV. Its own record lists a doubt.", "r²SCAN+rVV10": 4.26, "HSE06-D3(BJ)": 3.87, "rev-vdW-DF2": 3.53, "RPBE": 1.23, "ωB97M-V": 4.15}], "agreement": {"margin": 0.03, "all methods but RPBE": {"on_each_member's_sign": {"agree": 2, "disagree": 0}, "on_each_pair's_order": {"agree": 1, "disagree": 0}}, "all methods": {"on_each_member's_sign": {"agree": 2, "disagree": 0}, "on_each_pair's_order": {"agree": 0, "disagree": 1}}, "HSE06-D3(BJ) against r²SCAN+rVV10": {"on_each_member's_sign": {"agree": 2, "disagree": 0}, "on_each_pair's_order": {"agree": 1, "disagree": 0}, "mean_difference": -0.48, "mean_absolute_difference_as_percent_of_the_mean_size": 11.7, "mean_absolute_difference_in_changes_between_members_as_percent_of_their_mean_size": 60.0}, "rev-vdW-DF2 against r²SCAN+rVV10": {"on_each_member's_sign": {"agree": 2, "disagree": 0}, "on_each_pair's_order": {"agree": 1, "disagree": 0}, "mean_difference": -0.745, "mean_absolute_difference_as_percent_of_the_mean_size": 18.1, "mean_absolute_difference_in_changes_between_members_as_percent_of_their_mean_size": 10.0}, "ωB97M-V against r²SCAN+rVV10": {"on_each_member's_sign": {"agree": 2, "disagree": 0}, "on_each_pair's_order": {"agree": 1, "disagree": 0}, "mean_difference": -0.145, "mean_absolute_difference_as_percent_of_the_mean_size": 3.5, "mean_absolute_difference_in_changes_between_members_as_percent_of_their_mean_size": 23.3}, "RPBE against r²SCAN+rVV10": {"on_each_member's_sign": {"agree": 2, "disagree": 0}, "on_each_pair's_order": {"agree": 0, "disagree": 1}, "mean_difference": -2.79, "mean_absolute_difference_as_percent_of_the_mean_size": 68.0, "mean_absolute_difference_in_changes_between_members_as_percent_of_their_mean_size": 156.7}}}, {"quantity": "the energy of the whole removal from this site, in eV", "methods_and_checks": ["A model of a step in thermal atomic layer etching. Materials and reagents are varied systematically, so this pair needn't be a known or workable etch. Each value is the energy of its equation's right side less the left, so a large positive one is a very unfavourable step. What isn't in square brackets is a gas. Each gas is the one written molecule, though some would condense or form dimers, as those of Al and Ga do strongly. Plane-wave PAW DFT, with no zero-point terms. Learned potentials proposed the structures, r²SCAN+rVV10 converged them, and any other method is a single point on those. RPBE has no dispersion term, so can put a state that dispersion binds, as it does a large adsorbed molecule, far too high. This sort of step hasn't been checked against measurements on surfaces. With two or more ligands on the atom, one search alone can miss a far lower form. "], "members": [{"member": "NH₃", "note": "[surface] + 2 NH₃ → [vacancy] + GaF₃(NH₃)₂. In r²SCAN+rVV10 the vacancy can heal by 0.1 eV. Its own record lists a doubt.", "r²SCAN+rVV10": 0.36, "HSE06-D3(BJ)": 0.21, "rev-vdW-DF2": 0.03, "RPBE": -0.24, "ωB97M-V": 0.37}, {"member": "PMe₃", "note": "[surface] + 2 PMe₃ → [vacancy] + GaF₃(PMe₃)₂. In r²SCAN+rVV10 the vacancy can heal by 0.1 eV. Its own record lists a doubt.", "r²SCAN+rVV10": 0.46, "HSE06-D3(BJ)": 0.27, "rev-vdW-DF2": 0.13, "RPBE": -0.05, "ωB97M-V": 0.6}], "agreement": {"margin": 0.03, "all methods but RPBE": {"on_each_member's_sign": {"agree": 1, "disagree": 0, "too_close_to_tell": 1}, "on_each_pair's_order": {"agree": 1, "disagree": 0}}, "all methods": {"on_each_member's_sign": {"agree": 0, "disagree": 2}, "on_each_pair's_order": {"agree": 1, "disagree": 0}}, "HSE06-D3(BJ) against r²SCAN+rVV10": {"on_each_member's_sign": {"agree": 2, "disagree": 0}, "on_each_pair's_order": {"agree": 1, "disagree": 0}, "mean_difference": -0.17, "mean_absolute_difference_as_percent_of_the_mean_size": 41.5, "mean_absolute_difference_in_changes_between_members_as_percent_of_their_mean_size": 40.0}, "rev-vdW-DF2 against r²SCAN+rVV10": {"on_each_member's_sign": {"agree": 1, "disagree": 0, "too_close_to_tell": 1}, "on_each_pair's_order": {"agree": 1, "disagree": 0}, "mean_difference": -0.33, "mean_absolute_difference_as_percent_of_the_mean_size": 80.5, "mean_absolute_difference_in_changes_between_members_as_percent_of_their_mean_size": 0.0}, "ωB97M-V against r²SCAN+rVV10": {"on_each_member's_sign": {"agree": 2, "disagree": 0}, "on_each_pair's_order": {"agree": 1, "disagree": 0}, "mean_difference": 0.075, "mean_absolute_difference_as_percent_of_the_mean_size": 18.3, "mean_absolute_difference_in_changes_between_members_as_percent_of_their_mean_size": 130.0}, "RPBE against r²SCAN+rVV10": {"on_each_member's_sign": {"agree": 0, "disagree": 2}, "on_each_pair's_order": {"agree": 1, "disagree": 0}, "mean_difference": -0.555, "mean_absolute_difference_as_percent_of_the_mean_size": 135.4, "mean_absolute_difference_in_changes_between_members_as_percent_of_their_mean_size": 90.0}}}]}